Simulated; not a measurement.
{"material": "Fm-3m LaSb(100) on P3₁21 Te(10-10)", "family": "metals on semiconductors and insulators", "design": {"substrate": "Te", "film": "LaSb", "fit": 1}, "method": "One abrupt interface between two stoichiometric slabs in vacuum, at 0 K, with the film strained to the substrate. Indices are on the axes of each space group's standard setting. Each crystal was relaxed beforehand in r²SCAN+rVV10 in VASP. The learned potential PET-MAD ranked its faces and endings, and with D3 chose the arrangement, and but for magnetic metals and some other magnets set the film's thinning and inner displacements and each slab's far face, which DFT holds as they are. r²SCAN+rVV10 in our DFT code (PAW, 480 eV, dipole correction) relaxed up to 6 Å on each side of the interface, and the same atoms of each slab alone, for up to three pairs of endings. The values are those of the pair with the highest work of separation less the cost of its two cuts, which is the potential's less what the bare slabs gain in DFT. Band edges are those of the unstrained bulk crystals in HSE06, plus any spin–orbit shift from r²SCAN in VASP, lined up by the atoms' potentials in each slab's middle, and followed to the interface along any field there.", "check_against_measurements": {"summary": "The barriers were compared with published measurements on 249 pairs, whatever face was measured and with a pair's two barriers related by its measured gap, and were 0.45 eV off for electrons and 0.53 for holes (root mean square), with the largest misses on wide gaps. Their differences between two substrates under one metal beat predicting none, though for electrons only narrowly without the gaps of over 5 eV, but those between two metals on one substrate didn't: they were 0.44 eV off against 0.38, though 70% of those measured at 0.2 eV or more had the right sign. The works were compared with those of 62 pairs, mostly from liquid drops on ceramics or glass and then raised by 28% (the median by which the solid metals' calculated surface energies exceed their liquids' measured surface tensions), and were 0.76 J/m² too high on average, most of all on nitrides, SiC and diamond, and their differences were worse than predicting none (1.04 against 0.54 J/m²). The dipole is unchecked. Where two metals' barriers were calculated to differ by 0.65 eV or more, the measured difference was typically a third of that, so a ranking of metals is the calculation's, and may not hold in real contacts. The 25 electron barriers that were calculated at 0.6 eV or less, with 1.5 eV or more for holes, were 0.5 eV too low on average. About a fifth of the library was added after this comparison: most of its magnets, ordered alloys and semimetals, every crystal of over 24 atoms, and those with Pr, Nd or a noble gas. Eleven electron barriers with those metals, seven of them Cr's, were then 0.77 eV off, or 0.43 without Cr on BN, which was 2.2 eV too low. Three more were stopped unfinished.", "properties": {"electron barrier": {"bar": "missed, with an error in a change of substrate of 0.63 eV, against a bar of 0.40 and 1.31 for predicting no change", "least_change_taken_as_resolved": "0.65 eV"}, "hole barrier": {"bar": "missed, with an error in a change of substrate of 0.80 eV, against a bar of 0.40 and 1.71 for predicting no change", "least_change_taken_as_resolved": "0.8 eV"}}, "failed": {"a barrier's change between two metals on one substrate": "an error of 0.44 eV, against a bar of 0.40 and 0.38 for predicting no change", "work of separation": "an error in a change of 1.04 J/m², against a bar of 0.45 and 0.54 for predicting no change"}}, "known_limit": "Against measurements of liquid metals on crystals with a gap, this method's works of separation did worse than predicting no change. They are those of ideal, clean faces, and can be many times the measured ones, above all on diamond, SiC and nitrides.", "warnings": ["Nothing tests how far the two crystals would react in time, or whether this interface could be grown. Other faces, endings or oxygen contents can give very different values."], "caution": "Some of these results are doubtful; see the notes after them.", "substrate": {"formula": "Te", "space_group": "P3_121", "lattice_lengths_A": [4.467, 4.467, 5.95], "face": "(10-10)", "cells_in_the_ending": 1, "outer_planes_before_relaxing": "Te, Te at 1.0 Å, Te at 2.1 Å", "hse06_gap_eV": 0.41, "r2scan_rvv10_gap_without_spin_orbit_coupling_eV": 0.34, "spin_orbit_coupling_included": true, "bare_ionisation_energy_eV": 4.71, "bare_electron_affinity_eV": 4.29}, "film": {"formula": "LaSb", "space_group": "Fm-3m", "lattice_lengths_A": [6.539, 6.539, 6.539], "face": "(100)", "cells_in_the_ending": 1, "outer_planes_before_relaxing": "LaSb, LaSb at 3.3 Å", "on_the_relaxed_bare_face": "each element's outermost atom lies at a depth of 0.0 Å for Sb and 0.1 Å for La", "note": "The lattice lengths are the unstrained crystal's, and the bare levels the strained film's.", "bare_work_function_eV": 3.76}, "fit": "4 cells of LaSb(100) on 3 of Te(10-10), with [011] along [1-210], in 79.7 Å² and 86 atoms; the film is strained by −3.4% and −3.5% in the plane and +0.6% along its normal", "values": {"electron_barrier_eV": 0.43, "hole_barrier_eV": -0.01, "work_of_separation_J_per_m2": 0.63, "shortest_distance_across_A": 2.79, "interface_dipole_eV": -0.96}, "standard_errors": {"electron_barrier_eV": 0.2, "hole_barrier_eV": 0.2, "interface_dipole_eV": 0.2}, "definitions": {"electron_barrier_eV": "The substrate's conduction edge less the Fermi level.", "hole_barrier_eV": "The Fermi level less the substrate's valence edge.", "work_of_separation_J_per_m2": "The energy to part the interface into two relaxed slabs, with the film still strained.", "shortest_distance_across_A": "The shortest distance between an atom of the substrate and one of the film.", "interface_dipole_eV": "How far joining raises the film's levels against the substrate's, from where a common vacuum level puts them.", "standard_errors": "Rough allowances for tied endings, a field in a slab, charge in r²SCAN's bands or a semimetal's gap on the k-mesh. They aren't statistical, and leave out the method's own error."}, "search": ["the learned potential PET-MAD, with D3's dispersion, relaxed 32 placings, and has a work of separation of 0.77 J/m² for this one", "Te ends, before relaxing and in one cell of its face, in Te, Te at 1.0 Å, Te at 2.1 Å", "LaSb ends, before relaxing and in one cell of its face, in LaSb, LaSb at 3.3 Å"], "other_endings": [], "bonding": "shortest distance across 2.79 Å (Sb–Te, the film's atom first); contacts within 1.17 times their covalent radii and 0.7 Å of both atoms' shortest: Sb–Te 3.8 per nm² at 2.79–3.14 Å, La–Te 7.5 per nm² at 3.21–3.70 Å", "structure": {"cell_A": [[4.467, 0.0, 0.0], [0.0, 17.851, 0.0], [0.0, 0.0, 48.0]], "symbols": "Te Te Te Te Te Te Te Te Te Te Te Te Te Te Te Te Te Te Te Te Te Te Te Te Te Te Te Te Te Te Te Te Te Te Te Te Te Te Te Te Te Te Te Te Te Te Te Te Te Te Te Te Te Te La Sb La Sb La Sb La Sb La Sb La Sb La Sb La Sb La Sb La Sb La Sb La Sb La Sb La Sb La Sb La Sb", "substrate_atoms": 54, "positions_from_the_learned_potential_A": [[2.75, 17.74, 6.95], [1.07, 1.9, 7.86], [2.82, 3.88, 8.97], [0.57, 17.84, 10.87], [3.28, 1.98, 11.88], [0.59, 3.97, 12.91], [2.83, 0.0, 14.72], [1.05, 1.98, 15.75], [2.83, 3.97, 16.78], [0.59, 0.0, 18.59], [3.28, 1.98, 19.62], [0.59, 3.97, 20.64], [2.83, 0.0, 22.46], [1.05, 1.98, 23.49], [2.87, 4.01, 24.58], [0.24, 17.73, 26.52], [2.96, 1.78, 27.42], [0.77, 4.62, 28.87], [2.75, 5.84, 6.95], [1.07, 7.85, 7.86], [2.82, 9.83, 8.97], [0.57, 5.94, 10.87], [3.28, 7.93, 11.88], [0.59, 9.92, 12.91], [2.83, 5.95, 14.72], [1.05, 7.93, 15.75], [2.83, 9.92, 16.78], [0.59, 5.95, 18.59], [3.28, 7.93, 19.62], [0.59, 9.92, 20.64], [2.83, 5.95, 22.46], [1.05, 7.93, 23.49], [2.85, 9.91, 24.55], [0.38, 5.89, 26.12], [2.96, 7.57, 27.28], [0.8, 10.07, 28.6], [2.75, 11.79, 6.95], [1.07, 13.8, 7.86], [2.82, 15.78, 8.97], [0.57, 11.89, 10.87], [3.28, 13.88, 11.88], [0.59, 15.87, 12.91], [2.83, 11.9, 14.72], [1.05, 13.88, 15.75], [2.83, 15.87, 16.78], [0.59, 11.9, 18.59], [3.28, 13.88, 19.62], [0.59, 15.87, 20.64], [2.83, 11.9, 22.46], [1.05, 13.88, 23.49], [2.84, 15.92, 24.62], [0.61, 11.83, 26.19], [3.21, 13.48, 27.42], [0.5, 15.61, 28.65], [0.8, 13.54, 40.9], [3.03, 15.78, 41.05], [3.03, 15.77, 37.73], [0.79, 13.54, 37.72], [0.79, 13.53, 34.4], [3.02, 15.78, 34.46], [2.97, 15.82, 31.15], [0.77, 13.54, 31.16], [0.8, 9.08, 40.9], [3.03, 11.31, 41.05], [3.03, 11.31, 37.73], [0.79, 9.08, 37.72], [0.8, 9.07, 34.44], [3.02, 11.31, 34.37], [3.03, 11.26, 30.72], [0.81, 8.88, 31.27], [0.8, 4.62, 40.9], [3.03, 6.85, 41.05], [3.03, 6.84, 37.73], [0.79, 4.61, 37.72], [0.8, 4.63, 34.61], [3.03, 6.85, 34.46], [3.05, 6.66, 30.6], [0.83, 4.54, 31.63], [0.8, 0.16, 40.9], [3.03, 2.39, 41.05], [3.03, 2.38, 37.73], [0.79, 0.15, 37.72], [0.79, 0.19, 34.41], [3.03, 2.39, 34.48], [3.05, 2.43, 30.67], [0.79, 0.24, 31.16]], "relaxed_positions_A": [[2.75, 17.74, 6.95], [1.07, 1.9, 7.86], [2.82, 3.88, 8.97], [0.57, 17.84, 10.87], [3.28, 1.98, 11.88], [0.59, 3.97, 12.91], [2.83, 0.0, 14.72], [1.05, 1.98, 15.75], [2.83, 3.97, 16.78], [0.59, 0.0, 18.59], [3.28, 1.98, 19.62], [0.59, 3.97, 20.64], [2.83, 0.0, 22.46], [1.05, 1.98, 23.49], [2.83, 3.97, 24.53], [0.29, 17.58, 26.59], [2.86, 1.47, 27.42], [0.73, 4.44, 28.96], [2.75, 5.84, 6.95], [1.07, 7.85, 7.86], [2.82, 9.83, 8.97], [0.57, 5.94, 10.87], [3.28, 7.93, 11.88], [0.59, 9.92, 12.91], [2.83, 5.95, 14.72], [1.05, 7.93, 15.75], [2.83, 9.92, 16.78], [0.59, 5.95, 18.59], [3.28, 7.93, 19.62], [0.59, 9.92, 20.64], [2.83, 5.95, 22.46], [1.05, 7.93, 23.49], [2.88, 9.9, 24.5], [0.68, 5.94, 26.26], [3.09, 7.61, 27.36], [0.57, 9.81, 28.52], [2.75, 11.79, 6.95], [1.07, 13.8, 7.86], [2.82, 15.78, 8.97], [0.57, 11.89, 10.87], [3.28, 13.88, 11.88], [0.59, 15.87, 12.91], [2.83, 11.9, 14.72], [1.05, 13.88, 15.75], [2.83, 15.87, 16.78], [0.59, 11.9, 18.59], [3.28, 13.88, 19.62], [0.59, 15.87, 20.64], [2.83, 11.9, 22.46], [1.05, 13.88, 23.49], [2.84, 15.9, 24.58], [0.59, 11.69, 26.19], [3.15, 13.31, 27.42], [0.46, 15.31, 28.76], [0.73, 13.49, 40.99], [2.96, 15.72, 41.13], [2.96, 15.72, 37.81], [0.73, 13.49, 37.8], [0.72, 13.46, 34.48], [2.96, 15.71, 34.53], [2.93, 15.65, 31.25], [0.71, 13.32, 31.17], [0.73, 9.03, 40.99], [2.96, 11.26, 41.13], [2.96, 11.26, 37.81], [0.73, 9.03, 37.8], [0.72, 9.01, 34.48], [2.96, 11.23, 34.36], [2.95, 11.03, 30.8], [0.73, 8.67, 31.29], [0.73, 4.57, 40.99], [2.96, 6.8, 41.13], [2.96, 6.79, 37.81], [0.73, 4.56, 37.8], [0.73, 4.58, 34.72], [2.96, 6.78, 34.46], [2.99, 6.41, 30.87], [0.76, 4.22, 31.74], [0.73, 0.11, 40.99], [2.96, 2.34, 41.13], [2.96, 2.33, 37.81], [0.73, 0.1, 37.8], [0.73, 0.13, 34.44], [2.96, 2.33, 34.51], [2.98, 2.21, 30.69], [0.73, 0.04, 31.18]], "largest_force_eV_per_A": 0.047}, "notes_on_the_results": {"warnings": ["The Fermi level has reached r²SCAN's own valence band, whose carriers hold it back, so the barriers are less sure. The edges are read just behind the relaxed atoms.", "A negative barrier's size isn't reliable, since the edges were corrected after the charge had settled, and the k-mesh misses the band's extremum. It means that there is little or no barrier, and that the other is about the gap.", "LaSb has few states at its Fermi level, which its faces, strain or doping can therefore move, and it's calculated without spin–orbit coupling.", "The crystals have begun to react or mix, and the values include that. These atoms have lost at least half of their shortest bonds to their own crystal, and are bonded to the other: 1 Te of Te (from Te to Sb)."]}, "run_times": ["structure search with the learned potential PET-MAD and D3 (86 atoms): 170 s on 16 vCPUs (AMD EPYC).", "r²SCAN+rVV10 potentials and edges of a bulk crystal in our DFT code (3 atoms): 4 s on 16 vCPUs (AMD EPYC).", "HSE06 band edges of a bulk crystal in our DFT code (3 atoms): 7 s on 16 vCPUs (AMD EPYC).", "r²SCAN+rVV10 relaxation of a slab in our DFT code, 3 runs (32 to 86 atoms): 63 to 740 s each on 16 vCPUs (Intel Xeon).", "r²SCAN+rVV10 single point of a slab in our DFT code (86 atoms): 579 s on 60 vCPUs (Intel Xeon).", "r²SCAN+rVV10 single point of a slab in our DFT code, 2 runs (32 to 54 atoms): 250 to 447 s each on 16 vCPUs (Intel Xeon)."]}